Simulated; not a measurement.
{"property": "how strain changes a point defect's energies", "host": "monoclinic HfO2", "formula": "HfO2", "defect": "Al on a site of Hf paired with La on a site of Hf", "symbol": "Al_Hf–La_Hf", "method": "Plane-wave PAW DFT, in a supercell of 144 sites with one k-point away from Γ, Gaussian smearing of 0.01 eV and no symmetry, at 0 K and without vibrations, dispersion or spin–orbit coupling. Each charge starts from its own lowest site, structure and spin, which a search of many sites, rebonded shapes and random moves had found in r²SCAN and HSE06, without strain and with an older build. HSE06 relaxed the atoms to 0.005 eV/Å without strain, and to 0.01 at each strain of the series. DD-r²SCAN and r²SCAN each moved the atoms again, without strain. Each method has its own lattice and elastic constants, and its cutoff's middle is 510 eV in HSE06, 570 eV in DD-r²SCAN and 570 eV in r²SCAN. DD-r²SCAN is a dielectric-dependent global hybrid on r²SCAN, whose 22.0% of exact exchange is the inverse of r²SCAN's optical permittivity. Each relaxed cell was searched for lower electronic states. A strained one starts from the unstrained structure and magnetic order, so another form may come lower under strain. Dipoles come from the stress less the perfect supercell's, averaged over the defect's own symmetry. Charged formation energies have Kumagai and Oba's correction, with r²SCAN's static permittivity and its slope in the strain. Their dipoles take the band edge's own slope, in place of the program's estimated offset.", "known_error": "Against measurements, and as a share of their mean size, HSE06 missed the volumes of 12 dopants in Si, Ge, GaAs and diamond by 20% on average, the pressure shifts of 16 levels in Si, Ge, GaAs and InP by 19%, and the traceless dipoles of 6 defects in Si and diamond by 26%, with every clear sign right. Most of those levels' shifts are largely the band's own. No other host was checked, and so no oxide or nitride.", "definitions": "Strain and stress are positive in tension. The conventional cell's a lies along x and its b in the plane of x and y, and tensors are listed as xx, yy, zz, yz, xz and xy. The elastic dipole is minus the formation energy's slope in the strain, with the atoms' chemical potentials fixed. The relaxation volume is that energy's slope in the pressure, where 1 Å³ is 6.24 meV/GPa. It's the crystal's change of volume at a fixed number of sites. An atom's listed neighbours are only its nearest, and may leave out bonds that are over about a tenth longer. A charged defect's values depend on where its electrons go, and have the Fermi level tied to the valence band's top unless they name the conduction band. Where a strain splits either edge, dipoles and slopes take its mean, while the series takes the highest valence state and the lowest conduction one. Under biaxial strain the crystal is a film on the named plane with a free face, and under uniaxial stress a bar along the named direction with free sides, both by linear elasticity. The values hold only for the printed form and its copies under the host's symmetry. Any form on an unlike site or along an unlike bond wasn't strained, though it can lie close in energy and have slopes of the other sign.", "notes": ["By the search it can also take the charge 0 and +1, at which it wasn't strained."], "host_crystal": {"space_group": "P2_1/c", "a_b_c_Å": {"HSE06": [5.127, 5.174, 5.302], "DD-r²SCAN": [5.102, 5.164, 5.274], "r²SCAN": [5.113, 5.182, 5.295]}, "β_in_HSE06_degrees": 99.6, "volume_per_atom_Å3": {"HSE06": 11.56, "DD-r²SCAN": 11.42, "r²SCAN": 11.53}, "bulk_modulus_GPa": {"HSE06": 209, "DD-r²SCAN": 202, "r²SCAN": 195}, "elastic_constants_in_HSE06_GPa": {"C11": 358, "C12": 180, "C13": 107, "C15": 45, "C22": 421, "C23": 174, "C25": -9, "C33": 305, "C35": 2, "C44": 97, "C46": -11, "C55": 101, "C66": 141}, "band_gap_eV": {"HSE06": 5.72, "DD-r²SCAN": 6.59, "r²SCAN": 4.59}, "gap_under_pressure_meV_per_GPa": {"HSE06": 0.4, "DD-r²SCAN": 7.8, "r²SCAN": 5.4}, "dipole_to_add_per_unit_charge_for_the_conduction_band_in_HSE06_eV": [0.9, 1.7, -2.1, 0.0, -2.7, 0.0]}, "states": [{"charge": -2, "net_spin_μB": 0, "structure_in_HSE06": {"point_group_within_0.1_Å": "1", "in_words": "One Al has 6 O at 1.83 to 2.17 Å, and lies 0.27 Å from a site of Hf, which in the perfect crystal has 7 neighbours at a mean 2.15 Å. One La has 7 O at 2.25 to 2.54 Å, and lies 0.30 Å from a site of Hf, which in the perfect crystal has 7 neighbours at a mean 2.15 Å. The host's other largest moves are O by 0.51 Å and O by 0.48 Å.", "nearest_atoms_Å": ["Al -1.29 -1.29 0.26", "La 1.28 1.29 -0.26", "O -0.63 0.10 -0.74", "O 0.31 -2.23 0.41", "O -0.60 -0.45 1.89", "O -2.41 -2.63 1.27", "O -2.05 -2.41 -1.25", "O -2.92 -0.07 1.00", "O 0.29 3.19 0.42", "O 2.31 -0.16 1.22", "O 0.63 2.14 -2.36", "O 2.72 -0.20 -1.59", "O 2.68 2.57 1.40", "O 3.12 2.62 -1.40", "O -2.85 0.14 -1.84"]}, "Bader_charges_and_volumes_in_HSE06": "Al +2.59 e and 3.5 Å³; La +2.18 e and 16.6 Å³; the perfect host's Hf +2.77 e and 9.8 Å³; the perfect host's O -1.39 e and 12.5 Å³", "elastic_dipole_eV": {"HSE06": [19.4, 5.1, 10.1, 0.4, 5.6, -8.2], "DD-r²SCAN": [21.2, 5.2, 12.8, 0.4, 5.8, -8.5], "r²SCAN": [20.6, 5.3, 12.1, 0.4, 5.9, -8.0]}, "relaxation_volume_Å3": {"HSE06": 9.4, "DD-r²SCAN": 11.5, "r²SCAN": 11.3}, "relaxation_volume_with_the_Fermi_level_at_the_conduction_band_Å3": {"HSE06": 9.3, "DD-r²SCAN": 9.0, "r²SCAN": 9.6}, "slopes_of_the_formation_energy": {"meV_per_%_of_biaxial_strain": {"(0 0 1)": {"HSE06": -133, "DD-r²SCAN": -124, "r²SCAN": -125}}, "meV_per_%_of_strain_under_uniaxial_stress": {"[1 0 0]": {"HSE06": -134, "DD-r²SCAN": -153, "r²SCAN": -144}}}}], "agreement_of_the_methods": "Each of the defect's volumes and slopes has 3 methods. Of the 4 that aren't close to zero, they agree on every sign, and their range is a median 9% of the largest size.", "series_in_HSE06": {"hydrostatic_pressure": {"volume_change_%": [-1.5, 0.0, 1.5], "pressure_GPa": [3.05, 0.0, -3.16], "band_gap_eV": [5.732, 5.718, 5.723], "charge_-2": {"change_in_formation_energy_meV": [200, 0, -171], "mean_distance_from_Al_to_its_5_nearest_O_Å": [1.931, 1.942, 1.954], "mean_distance_from_La_to_its_5_nearest_O_Å": [2.323, 2.333, 2.345]}}, "biaxial_strain_on_(0 0 1)": {"strain_%": [-2.0, -1.0, 0.0, 1.0, 2.0], "stress_GPa": [-8.91, -4.41, 0.0, 4.24, 8.28], "volume_change_per_unit_strain": 1.08, "band_gap_eV": [5.882, 5.782, 5.718, 5.67, 5.63], "rise_of_the_valence_top_beyond_its_mean_slope_meV": [-37, -8, 0, -7, -28], "charge_-2": {"change_in_formation_energy_meV": [280, 135, 0, -131, -264], "mean_distance_from_Al_to_its_5_nearest_O_Å": [1.932, 1.937, 1.942, 1.946, 1.95], "mean_distance_from_La_to_its_5_nearest_O_Å": [2.31, 2.321, 2.333, 2.346, 2.36]}}, "uniaxial_stress_along_[1 0 0]": {"strain_%": [-1.0, 0.0, 1.0], "stress_GPa": [-2.48, 0.0, 2.59], "volume_change_per_unit_strain": 0.49, "band_gap_eV": [5.737, 5.718, 5.7], "charge_-2": {"change_in_formation_energy_meV": [133, 0, -134], "mean_distance_from_Al_to_its_5_nearest_O_Å": [1.942, 1.942, 1.942], "mean_distance_from_La_to_its_5_nearest_O_Å": [2.331, 2.333, 2.336]}}}, "run_times": ["HSE06 relaxation and search for lower states of the perfect supercell, in the DFT code (144 atoms): 42 s on one H200.", "HSE06 relaxation and search for lower states, in the DFT code (144 atoms): 43 s on one H100.", "HSE06 relaxations and searches for lower states under strain of the perfect supercell, in the DFT code, 2 runs (144 atoms): 76 to 92 s each on one H200.", "HSE06 relaxations and searches for lower states under strain of the perfect supercell, in the DFT code (144 atoms): 138 s on one H100.", "HSE06 relaxations and searches for lower states under strain, in the DFT code (144 atoms): 401 s on one H100.", "DD-r²SCAN relaxation and search for lower states of the perfect supercell, in the DFT code (144 atoms): 56 s on one H200.", "DD-r²SCAN relaxation and search for lower states, in the DFT code (144 atoms): 79 s on one H100.", "r²SCAN relaxation and search for lower states of the perfect supercell, in the DFT code (144 atoms): 178 s on 16 vCPUs (AMD EPYC).", "r²SCAN relaxation and search for lower states, in the DFT code (144 atoms): 281 s on 16 vCPUs (Intel Xeon 6975P-C)."]}